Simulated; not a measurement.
{"material": "P6₃/mmc AuSn(10-10) on Fd-3m Gd₂Ti₂O₇(110)", "family": "metals on semiconductors and insulators", "design": {"substrate": "Gd2Ti2O7", "film": "AuSn", "fit": 1}, "method": "One abrupt interface between two stoichiometric slabs in vacuum, at 0 K, with the film strained to the substrate. Indices are on the axes of each space group's standard setting. Each crystal was relaxed beforehand in r²SCAN+rVV10 in VASP. The learned potential PET-MAD ranked its faces and endings, and with D3 chose the arrangement, and but for magnetic metals and some other magnets set the film's thinning and inner displacements and each slab's far face, which DFT holds as they are. r²SCAN+rVV10 in our DFT code (PAW, 480 eV, dipole correction) relaxed up to 6 Å on each side of the interface, and the same atoms of each slab alone, for up to three pairs of endings. The values are those of the pair with the highest work of separation less the cost of its two cuts, which is the potential's less what the bare slabs gain in DFT. Band edges are those of the unstrained bulk crystals in HSE06, plus any spin–orbit shift from r²SCAN in VASP, lined up by the atoms' potentials in each slab's middle, and followed to the interface along any field there.", "check_against_measurements": {"summary": "The barriers were compared with published measurements on 249 pairs, whatever face was measured and with a pair's two barriers related by its measured gap, and were 0.45 eV off for electrons and 0.53 for holes (root mean square), with the largest misses on wide gaps. Their differences between two substrates under one metal beat predicting none, though for electrons only narrowly without the gaps of over 5 eV, but those between two metals on one substrate didn't: they were 0.44 eV off against 0.38, though 70% of those measured at 0.2 eV or more had the right sign. The works were compared with those of 62 pairs, mostly from liquid drops on ceramics or glass and then raised by 28% (the median by which the solid metals' calculated surface energies exceed their liquids' measured surface tensions), and were 0.76 J/m² too high on average, most of all on nitrides, SiC and diamond, and their differences were worse than predicting none (1.04 against 0.54 J/m²). The dipole is unchecked. Where two metals' barriers were calculated to differ by 0.65 eV or more, the measured difference was typically a third of that, so a ranking of metals is the calculation's, and may not hold in real contacts. The 25 electron barriers that were calculated at 0.6 eV or less, with 1.5 eV or more for holes, were 0.5 eV too low on average. About a fifth of the library was added after this comparison: most of its magnets, ordered alloys and semimetals, every crystal of over 24 atoms, and those with Pr, Nd or a noble gas. Eleven electron barriers with those metals, seven of them Cr's, were then 0.77 eV off, or 0.43 without Cr on BN, which was 2.2 eV too low. Three more were stopped unfinished.", "properties": {"electron barrier": {"bar": "missed, with an error in a change of substrate of 0.63 eV, against a bar of 0.40 and 1.31 for predicting no change", "least_change_taken_as_resolved": "0.65 eV"}, "hole barrier": {"bar": "missed, with an error in a change of substrate of 0.80 eV, against a bar of 0.40 and 1.71 for predicting no change", "least_change_taken_as_resolved": "0.8 eV"}}, "failed": {"a barrier's change between two metals on one substrate": "an error of 0.44 eV, against a bar of 0.40 and 0.38 for predicting no change", "work of separation": "an error in a change of 1.04 J/m², against a bar of 0.45 and 0.54 for predicting no change"}}, "known_limit": "Against measurements of liquid metals on crystals with a gap, this method's works of separation did worse than predicting no change. They are those of ideal, clean faces, and can be many times the measured ones, above all on diamond, SiC and nitrides. Where our DFT code holds a lanthanide's 4f shell in the core, it uses pslibrary's PAW files with an added f projector. That projector was set by agreement with VASP, so a repeat in VASP isn't wholly independent.", "warnings": ["The 4f electrons of Gd are held in the core, as for a trivalent atom, by pslibrary's PAW files with an added f projector that was set by agreement with VASP.", "Nothing tests how far the two crystals would react in time, or whether this interface could be grown. Other faces, endings or oxygen contents can give very different values."], "caution": "Some of these results are doubtful; see the notes after them.", "substrate": {"formula": "Gd2Ti2O7", "space_group": "Fd-3m", "lattice_lengths_A": [10.132, 10.132, 10.132], "face": "(110)", "cells_in_the_ending": 1, "outer_planes_before_relaxing": "O₂, GdTi at 0.3 Å, O₂ at 0.7 Å, Gd₂Ti₂O₆ at 2.1 Å (the cut goes through a plane of O₄, and leaves it partly filled, with O₂)", "on_the_relaxed_bare_face": "each element's outermost atom lies at a depth of 0.0 Å for O, 0.3 Å for Gd and 0.4 Å for Ti", "hse06_gap_eV": 4.49, "r2scan_rvv10_gap_without_spin_orbit_coupling_eV": 3.29, "spin_orbit_coupling_included": true, "bare_ionisation_energy_eV": 6.95, "bare_electron_affinity_eV": 2.46}, "film": {"formula": "AuSn", "space_group": "P6_3/mmc", "lattice_lengths_A": [4.334, 4.334, 5.586], "face": "(10-10)", "cells_in_the_ending": 1, "outer_planes_before_relaxing": "Sn, Au₂ at 1.3 Å, Sn at 2.5 Å", "on_the_relaxed_bare_face": "each element's outermost atom lies at a depth of 0.0 Å for Sn and 1.3 Å for Au", "note": "The lattice lengths are the unstrained crystal's, and the bare levels the strained film's.", "bare_work_function_eV": 4.39}, "fit": "3 cells of AuSn(10-10) on 1 of Gd₂Ti₂O₇(110), with [1-21-3] along [1-10], in 72.6 Å² and 180 atoms; the film is strained by +4.7% and −4.6% in the plane and +0.5% along its normal", "values": {"electron_barrier_eV": 0.65, "hole_barrier_eV": 3.84, "work_of_separation_J_per_m2": 0.6, "shortest_distance_across_A": 2.08, "interface_dipole_eV": 1.28}, "standard_errors": {}, "definitions": {"electron_barrier_eV": "The substrate's conduction edge less the Fermi level.", "hole_barrier_eV": "The Fermi level less the substrate's valence edge.", "work_of_separation_J_per_m2": "The energy to part the interface into two relaxed slabs, with the film still strained.", "shortest_distance_across_A": "The shortest distance between an atom of the substrate and one of the film.", "interface_dipole_eV": "How far joining raises the film's levels against the substrate's, from where a common vacuum level puts them."}, "search": ["the learned potential PET-MAD, with D3's dispersion, relaxed 32 placings, and has a work of separation of 0.80 J/m² for this one", "Gd₂Ti₂O₇ ends, before relaxing and in one cell of its face, in O₂, GdTi at 0.3 Å, O₂ at 0.7 Å, Gd₂Ti₂O₆ at 2.1 Å (the cut goes through a plane of O₄, and leaves it partly filled, with O₂)", "AuSn ends, before relaxing and in one cell of its face, in Sn, Au₂ at 1.3 Å, Sn at 2.5 Å", "the potential has no spin, and was given Y in place of Gd"], "other_endings": [], "bonding": "shortest distance across 2.08 Å (Sn–O, the film's atom first); contacts within 1.17 times their covalent radii and 0.7 Å of both atoms' shortest: Sn–O 2.8 per nm² at 2.08–2.28 Å, Au–Ti 2.8 per nm² at 3.16–3.46 Å, Au–Gd 2.8 per nm² at 3.18–3.81 Å", "structure": {"cell_A": [[7.165, 0.0, 0.0], [0.0, 10.132, 0.0], [0.0, 0.0, 50.4]], "symbols": "O O Gd Ti O O Gd Gd Ti Ti O O O O O O O O O O Gd Gd Ti Ti O O O O Gd Gd Ti Ti O O O O O O O O O O Gd Gd Ti Ti O O O O Gd Gd Ti Ti O O O O O O O O O O Gd Gd Ti Ti O O O O Gd Gd Ti Ti O O O O O O O O O O Gd Gd Ti Ti O O O O Gd Gd Ti Ti O O O O O O O O O O Gd Gd Ti Ti O O O O Gd Gd Ti Ti O O O O O O O O Gd Ti O O Sn Au Au Sn Sn Au Au Sn Sn Au Au Sn Sn Au Au Sn Sn Au Au Sn Sn Au Au Sn Sn Au Au Sn Sn Au Au Sn Sn Au Au Sn Sn Au Au Sn Sn Au Au Sn Sn Au Au Sn", "substrate_atoms": 132, "positions_from_the_learned_potential_A": [[2.02, 7.67, 6.79], [5.14, 7.67, 6.79], [7.16, 9.12, 7.11], [3.58, 8.65, 7.14], [5.0, 0.04, 7.32], [2.17, 0.04, 7.32], [5.36, 6.44, 8.76], [1.81, 6.44, 8.76], [5.28, 1.11, 8.82], [1.88, 1.1, 8.82], [7.16, 7.86, 8.8], [3.58, 5.24, 8.74], [3.58, 1.97, 8.73], [0.0, 0.84, 8.45], [3.58, 8.11, 8.85], [7.16, 4.92, 8.67], [5.14, 10.13, 10.25], [5.71, 2.63, 10.04], [1.45, 2.63, 10.04], [2.02, 10.12, 10.25], [3.58, 3.73, 10.24], [0.0, 8.75, 10.74], [3.58, 8.81, 10.71], [0.0, 3.93, 10.22], [2.13, 7.63, 10.9], [1.45, 5.11, 10.86], [5.72, 5.11, 10.85], [5.04, 7.63, 10.9], [1.73, 1.42, 12.31], [5.43, 1.41, 12.32], [1.81, 6.25, 12.33], [5.38, 6.26, 12.33], [3.58, 2.61, 12.24], [7.16, 0.07, 12.36], [7.16, 7.16, 12.34], [3.58, 5.59, 12.37], [7.16, 3.01, 12.3], [3.58, 9.74, 12.3], [1.46, 5.07, 13.76], [2.12, 7.6, 13.76], [5.04, 7.6, 13.76], [5.7, 5.07, 13.76], [0.0, 8.87, 14.09], [3.58, 3.8, 14.09], [0.0, 3.8, 14.09], [3.58, 8.87, 14.09], [5.7, 2.53, 14.42], [5.04, 0.0, 14.42], [2.12, 0.0, 14.42], [1.46, 2.53, 14.42], [5.37, 6.33, 15.88], [1.79, 6.33, 15.88], [5.37, 1.27, 15.88], [1.79, 1.27, 15.88], [0.0, 7.6, 15.88], [3.58, 5.07, 15.88], [3.58, 2.07, 15.88], [0.0, 0.47, 15.88], [3.58, 8.07, 15.88], [0.0, 4.6, 15.88], [5.04, 0.0, 17.34], [5.7, 2.53, 17.34], [1.46, 2.53, 17.34], [2.12, 0.0, 17.34], [3.58, 3.8, 17.68], [0.0, 8.87, 17.68], [3.58, 8.87, 17.68], [0.0, 3.8, 17.68], [2.12, 7.6, 18.01], [1.46, 5.07, 18.01], [5.7, 5.07, 18.01], [5.04, 7.6, 18.01], [1.79, 1.27, 19.47], [5.37, 1.27, 19.47], [1.79, 6.33, 19.47], [5.37, 6.33, 19.47], [3.58, 2.53, 19.47], [0.0, 0.0, 19.47], [0.0, 7.13, 19.47], [3.58, 5.53, 19.47], [0.0, 3.0, 19.47], [3.58, 9.66, 19.47], [1.46, 5.07, 20.93], [2.12, 7.6, 20.93], [5.04, 7.6, 20.93], [5.7, 5.07, 20.93], [0.0, 8.87, 21.26], [3.58, 3.8, 21.26], [0.0, 3.8, 21.26], [3.58, 8.87, 21.26], [5.7, 2.53, 21.59], [5.04, 0.0, 21.59], [2.12, 0.0, 21.59], [1.46, 2.53, 21.59], [5.31, 6.46, 22.99], [1.82, 6.44, 22.93], [5.4, 1.21, 22.97], [1.8, 1.2, 22.99], [7.16, 7.66, 23.11], [3.57, 5.12, 23.0], [3.59, 2.09, 23.03], [0.0, 0.52, 23.0], [3.57, 8.07, 23.07], [0.01, 4.69, 23.06], [5.06, 0.02, 24.5], [5.72, 2.56, 24.46], [1.46, 2.58, 24.46], [2.14, 0.04, 24.49], [3.59, 3.69, 24.64], [7.14, 8.79, 25.09], [3.61, 9.02, 25.07], [0.0, 3.74, 24.64], [2.1, 7.71, 25.35], [1.58, 5.07, 25.14], [5.56, 5.06, 25.09], [5.01, 7.68, 25.33], [1.81, 1.37, 26.53], [5.37, 1.33, 26.5], [1.71, 6.26, 26.47], [5.43, 6.16, 26.52], [3.62, 2.81, 26.61], [0.02, 0.18, 26.59], [7.13, 7.01, 26.65], [3.55, 5.95, 26.99], [0.02, 3.09, 26.5], [3.59, 9.99, 26.67], [1.36, 5.19, 28.17], [5.72, 4.96, 27.95], [3.55, 4.13, 28.36], [0.05, 3.6, 28.21], [5.72, 2.34, 28.55], [1.6, 2.62, 28.53], [4.69, 5.44, 43.61], [4.68, 7.98, 42.39], [7.09, 6.28, 42.39], [2.3, 7.13, 41.2], [5.88, 7.13, 39.96], [3.49, 6.28, 38.72], [5.88, 4.59, 38.72], [1.1, 5.44, 37.41], [4.68, 5.44, 36.26], [4.66, 7.92, 35.03], [7.14, 6.33, 34.94], [2.35, 7.13, 33.53], [5.7, 7.02, 32.56], [3.5, 5.94, 31.1], [6.01, 4.59, 31.16], [0.96, 6.04, 30.12], [7.08, 8.82, 43.61], [7.06, 1.23, 42.39], [2.31, 9.66, 42.39], [4.69, 0.38, 41.2], [1.1, 0.37, 39.96], [5.88, 9.66, 38.72], [1.1, 7.97, 38.72], [3.49, 8.82, 37.41], [7.07, 8.82, 36.26], [7.06, 1.24, 35.03], [2.29, 9.63, 34.97], [4.7, 0.29, 33.73], [1.07, 0.48, 32.62], [6.12, 9.38, 31.35], [1.67, 8.55, 30.89], [4.1, 8.47, 29.7], [2.3, 2.07, 43.61], [2.29, 4.61, 42.39], [4.7, 2.9, 42.39], [7.07, 3.76, 41.2], [3.49, 3.75, 39.96], [1.1, 2.9, 38.72], [3.49, 1.22, 38.72], [5.88, 2.06, 37.41], [2.29, 2.06, 36.26], [2.34, 4.61, 34.95], [4.67, 2.89, 34.95], [7.11, 3.78, 33.76], [3.64, 3.48, 32.41], [1.18, 3.0, 31.32], [3.36, 0.79, 31.17], [5.81, 1.85, 30.55]], "relaxed_positions_A": [[2.02, 7.67, 6.79], [5.14, 7.67, 6.79], [7.16, 9.12, 7.11], [3.58, 8.65, 7.14], [5.0, 0.04, 7.32], [2.17, 0.04, 7.32], [5.36, 6.44, 8.76], [1.81, 6.44, 8.76], [5.28, 1.11, 8.82], [1.88, 1.1, 8.82], [7.16, 7.86, 8.8], [3.58, 5.24, 8.74], [3.58, 1.97, 8.73], [0.0, 0.84, 8.45], [3.58, 8.11, 8.85], [7.16, 4.92, 8.67], [5.14, 10.13, 10.25], [5.71, 2.63, 10.04], [1.45, 2.63, 10.04], [2.02, 10.12, 10.25], [3.58, 3.73, 10.24], [0.0, 8.75, 10.74], [3.58, 8.81, 10.71], [0.0, 3.93, 10.22], [2.13, 7.63, 10.9], [1.45, 5.11, 10.86], [5.72, 5.11, 10.85], [5.04, 7.63, 10.9], [1.73, 1.42, 12.31], [5.43, 1.41, 12.32], [1.81, 6.25, 12.33], [5.38, 6.26, 12.33], [3.58, 2.61, 12.24], [7.16, 0.07, 12.36], [7.16, 7.16, 12.34], [3.58, 5.59, 12.37], [7.16, 3.01, 12.3], [3.58, 9.74, 12.3], [1.46, 5.07, 13.76], [2.12, 7.6, 13.76], [5.04, 7.6, 13.76], [5.7, 5.07, 13.76], [0.0, 8.87, 14.09], [3.58, 3.8, 14.09], [0.0, 3.8, 14.09], [3.58, 8.87, 14.09], [5.7, 2.53, 14.42], [5.04, 0.0, 14.42], [2.12, 0.0, 14.42], [1.46, 2.53, 14.42], [5.37, 6.33, 15.88], [1.79, 6.33, 15.88], [5.37, 1.27, 15.88], [1.79, 1.27, 15.88], [0.0, 7.6, 15.88], [3.58, 5.07, 15.88], [3.58, 2.07, 15.88], [0.0, 0.47, 15.88], [3.58, 8.07, 15.88], [0.0, 4.6, 15.88], [5.04, 0.0, 17.34], [5.7, 2.53, 17.34], [1.46, 2.53, 17.34], [2.12, 0.0, 17.34], [3.58, 3.8, 17.68], [0.0, 8.87, 17.68], [3.58, 8.87, 17.68], [0.0, 3.8, 17.68], [2.12, 7.6, 18.01], [1.46, 5.07, 18.01], [5.7, 5.07, 18.01], [5.04, 7.6, 18.01], [1.79, 1.27, 19.47], [5.37, 1.27, 19.47], [1.79, 6.33, 19.47], [5.37, 6.33, 19.47], [3.58, 2.53, 19.47], [0.0, 0.0, 19.47], [0.0, 7.13, 19.47], [3.58, 5.53, 19.47], [0.0, 3.0, 19.47], [3.58, 9.66, 19.47], [1.46, 5.07, 20.93], [2.12, 7.6, 20.93], [5.04, 7.6, 20.93], [5.7, 5.07, 20.93], [0.0, 8.87, 21.26], [3.58, 3.8, 21.26], [0.0, 3.8, 21.26], [3.58, 8.87, 21.26], [5.7, 2.53, 21.59], [5.04, 0.0, 21.59], [2.12, 0.0, 21.59], [1.46, 2.53, 21.59], [5.3, 6.48, 23.08], [1.82, 6.44, 23.0], [5.39, 1.21, 23.01], [1.79, 1.2, 23.04], [7.16, 7.68, 23.12], [3.58, 5.11, 23.03], [3.58, 2.08, 23.04], [0.0, 0.54, 23.0], [3.57, 8.09, 23.05], [0.02, 4.62, 23.06], [5.06, 0.02, 24.49], [5.71, 2.54, 24.49], [1.46, 2.54, 24.51], [2.13, 0.01, 24.49], [3.58, 3.69, 24.71], [7.17, 8.82, 25.11], [3.61, 9.02, 25.08], [0.0, 3.73, 24.71], [2.13, 7.68, 25.31], [1.54, 5.07, 25.13], [5.62, 5.06, 25.1], [5.02, 7.67, 25.27], [1.81, 1.36, 26.7], [5.39, 1.36, 26.58], [1.71, 6.25, 26.48], [5.44, 6.18, 26.54], [3.61, 2.81, 26.7], [0.02, 0.16, 26.68], [7.15, 7.03, 26.62], [3.56, 5.86, 26.87], [0.01, 3.11, 26.56], [3.6, 9.97, 26.66], [1.4, 5.22, 28.16], [5.74, 5.03, 27.94], [3.6, 4.17, 28.46], [0.08, 3.68, 28.31], [5.69, 2.45, 28.62], [1.58, 2.67, 28.6], [4.68, 5.28, 43.55], [4.66, 7.81, 42.32], [7.08, 6.11, 42.33], [2.28, 6.96, 41.14], [5.86, 6.96, 39.9], [3.48, 6.11, 38.66], [5.87, 4.42, 38.66], [1.09, 5.27, 37.35], [4.67, 5.27, 36.19], [4.63, 7.76, 34.95], [7.11, 6.17, 34.91], [2.33, 6.95, 33.46], [5.79, 7.03, 32.52], [3.6, 5.98, 31.07], [6.26, 4.66, 31.15], [1.06, 6.34, 30.11], [7.06, 8.65, 43.55], [7.05, 1.06, 42.32], [2.3, 9.49, 42.33], [4.67, 0.21, 41.14], [1.09, 0.2, 39.9], [5.87, 9.49, 38.66], [1.09, 7.8, 38.66], [3.47, 8.65, 37.35], [7.06, 8.65, 36.19], [7.04, 1.07, 34.95], [2.26, 9.41, 34.91], [4.65, 0.13, 33.65], [1.08, 0.13, 32.56], [6.02, 9.39, 31.2], [1.41, 9.02, 30.01], [3.99, 8.35, 29.61], [2.29, 1.9, 43.55], [2.27, 4.44, 42.32], [4.69, 2.73, 42.33], [7.06, 3.59, 41.14], [3.48, 3.58, 39.9], [1.09, 2.73, 38.66], [3.48, 1.05, 38.66], [5.86, 1.89, 37.35], [2.28, 1.89, 36.19], [2.35, 4.48, 34.92], [4.63, 2.71, 34.83], [7.09, 3.63, 33.79], [3.6, 3.53, 32.33], [1.14, 2.72, 31.46], [3.31, 0.78, 31.1], [5.76, 1.91, 30.62]], "largest_force_eV_per_A": 0.049}, "notes_on_the_results": {"warnings": ["Gd₂Ti₂O₇'s bare levels, and so the dipole, are those of its partly filled plane, and may be far from a real surface's. So may the line-up, where the crystals hardly bond.", "The joined cell has rearranged, moving an atom of Au in AuSn by 1.7 Å, and another search could end elsewhere."]}, "run_times": ["structure search with the learned potential PET-MAD and D3 (180 atoms): 734 s on 16 vCPUs (AMD EPYC).", "r²SCAN+rVV10 potentials and edges of a bulk crystal in our DFT code (22 atoms): 9 s on 16 vCPUs (AMD EPYC).", "HSE06 band edges of a bulk crystal in our DFT code (22 atoms): 91 s on 60 vCPUs (AMD EPYC).", "r²SCAN+rVV10 relaxation of a slab in our DFT code, 3 runs (132 to 180 atoms): 854 to 3,835 s each on 16 vCPUs (Intel Xeon).", "r²SCAN+rVV10 single point of a slab in our DFT code (180 atoms): 3,553 s on 60 vCPUs (Intel Xeon).", "r²SCAN+rVV10 single point of a slab in our DFT code (132 atoms): 787 s on 16 vCPUs (AMD EPYC).", "r²SCAN+rVV10 relaxation of a slab in our DFT code (48 atoms): 72 s on 16 vCPUs (Intel Xeon).", "r²SCAN+rVV10 single point of a slab in our DFT code (48 atoms): 148 s on 16 vCPUs (Intel Xeon)."]}